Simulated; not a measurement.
{"formula": "Nb7O13", "space_group": "P-1", "property": "magnetic ground state among collinear orders", "method": {"name": "r²SCAN", "program": "dft", "known_error": "On oxides and halides that come out as metals without a U in our tests, it told rightly whether a magnet has a net moment or is an antiferromagnet in 25 of 44, and gave moments to 32 of 38 that have no magnetic order. Its competing phases and elements may have used any of our builds. Put on one zero, their energies agreed within 0.13 meV per atom in nine of ten, but about one magnetic run in fifty ended in another state."}, "notes": ["The moments are spins alone, and a site's is that within a sphere whose radius is about 0.4 of its atom's shortest bond. That holds only a third to three quarters of a 4d or 5d ion's spin.", "A label such as Nb2 counts that element's sites, in the structure's order.", "Without a U, r²SCAN can turn an insulating oxide or halide with moments into a metal.", "r²SCAN can give a metal moments that are too large, or that the real one lacks, and can choose the wrong order."], "caution": "Some of these results are doubtful; see the notes after them.", "structure": {"cell": {"a": 5.824, "b": 7.492, "c": 11.685, "alpha": 84.75, "beta": 87.16, "gamma": 68.92}, "sites": [["Nb", "1a", 0, 0, 0], ["Nb", "1c", 0, 0.5, 0], ["Nb", "2i", 0.1385, 0.3239, 0.5429], ["Nb", "2i", 0.1919, 0.4864, 0.3053], ["Nb", "2i", 0.2164, 0.8001, 0.5625], ["Nb", "2i", 0.2607, 0.9641, 0.2911], ["Nb", "2i", 0.3875, 0.7747, 0.8635], ["Nb", "2i", 0.4109, 0.2645, 0.8357], ["O", "2i", 0.0198, 0.4336, 0.8318], ["O", "2i", 0.0913, 0.5921, 0.6101], ["O", "2i", 0.114, 0.719, 0.9462], ["O", "2i", 0.1488, 0.8831, 0.7127], ["O", "2i", 0.167, 0.7385, 0.3799], ["O", "2i", 0.1931, 0.0471, 0.472], ["O", "2i", 0.2277, 0.9024, 0.1304], ["O", "2i", 0.2877, 0.0483, 0.8994], ["O", "2i", 0.3315, 0.2034, 0.2521], ["O", "2i", 0.3648, 0.3322, 0.0168], ["O", "2i", 0.3852, 0.2002, 0.673], ["O", "2i", 0.4471, 0.3404, 0.4435], ["O", "2i", 0.4963, 0.5047, 0.7955]], "relaxed_in": "r²SCAN", "starting_structure": "a guess, made by putting other elements into another crystal's structure, and relaxing or resizing it with learned potentials"}, "values": {"magnetic_order": "antiferromagnetic", "kind_of_order_is_decided_in_this_method": true, "net_moment_μB_per_formula_unit": 0.0, "site_moments_μB": {"Nb2": [0.37, -0.37], "Nb4": [0.05, -0.05], "Nb6": [0.17, -0.17], "Nb7": [0.15, -0.15], "Nb8": [0.11, -0.11]}, "list_of_orders": [{"order": "spins opposed in all of the Nb2–Nb2 pairs at 7.49 Å (0.2 μB on only 1/3 of the Nb)", "energy_meV_per_magnetic_atom": -7.2}, {"order": "parallel spins (0.1 μB on Nb)", "energy_meV_per_magnetic_atom": 0}, {"order": "no moments", "energy_meV_per_magnetic_atom": 3.3}]}, "ground_state": {"method": "r²SCAN", "program": "dft", "energy_above_hull_meV_per_atom": 63}, "notes_on_the_results": {"notes": ["By their coarse meshes of k-points, the list's energies can be several meV off.", "Spins are parallel out to 5.82 Å, and opposed in all of the Nb2–Nb2 pairs at 7.49 Å and in all at 7.66 Å. That leaves out the Nb atoms with smaller moments. The spins form alternating (010) layers, 7.0 Å apart.", "This is the lowest state found from 16 collinear starts. The list's distances and energies, per magnetic atom, are from rougher runs with fewer k-points, on the structure relaxed from parallel spins. The order that ends lowest has all of Nb6–Nb6 at 5.56 Å and all of Nb2–Nb2 at 7.49 Å opposed. With the two compared states relaxed and with the full k-points, this state lies 45 meV per magnetic atom below parallel spins. The atoms that count as magnetic here are 7% of the Nb."]}}